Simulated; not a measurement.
{"formula": "Ba3SiO", "space_group": "Imma", "property": "lattice thermal conductivity", "of": {"temperature_K": 300}, "method": {"name": "harmonic phonons by finite displacements in r²SCAN+rVV10", "program": "Our DFT code for the forces and phonopy 4.13 for the interpolation, with our own scripts for the force constants and sums", "known_error": "In our tests of r²SCAN, 11 of 136 crystals with a measured structure had an imaginary mode, and in 7 crystals whose lowest mode was at 20i to 73i cm⁻¹, VASP's lay within 9 cm⁻¹ of it."}, "notes": ["Wavevectors q are in the reciprocal axes of the conventional cell. After ≡ comes the shortest equivalent one."], "caution": "Some of these results are doubtful; see the notes after them.", "values": {"conductivity_W_per_m_K": null}, "structure": {"cell": {"a": 7.521, "b": 10.699, "c": 7.541}, "sites": [["Ba", "4e", 0, 0.25, 0.0781], ["Ba", "8g", 0.25, 0.5404, 0.25], ["Si", "4e", 0, 0.25, 0.5104], ["O", "4a", 0, 0, 0]], "relaxed_in": "r²SCAN+rVV10", "starting_structure": "a guess, made by putting other elements into another crystal's structure, and relaxing or resizing it with learned potentials"}, "ground_state": {"method": "r²SCAN+rVV10", "program": "our DFT code", "energy_above_hull_meV_per_atom": 0, "magnetic_order": "none"}, "notes_on_the_results": {"notes": ["No conductivity was calculated, since the Boltzmann equation needs every phonon to be real.", "With so small a gap the electrons are smeared by 0.15 eV, as a metal's are, which can put some of them across it.", "There are imaginary modes at 1 of the 5 wavevectors that were calculated. The lowest calculated mode is 24i cm⁻¹ at the zone-boundary point q = (0, 0, 1) ≡ (0, 1, 0). It has 96% of its kinetic energy on Ba. Ba moves furthest. So the crystal would probably distort at 0 K, unless zero-point motion prevents it. Heat can make such a structure stable, which harmonic phonons can't show.", "The remaining notes are on the crystal's structure and ground state.", "In r²SCAN+rVV10, a gap as narrow as this crystal's is often half the real one, or less."]}, "run_times": {"this_property": ["Our DFT code, r²SCAN+rVV10 single point (10 atoms, 6×6×6 k-mesh): 21 s on 4 vCPUs (AMD EPYC).", "Our DFT code, r²SCAN+rVV10 single point, 69 runs: from 13 s (10 atoms, 6×6×6 k-mesh) to 2.6 min (20 atoms, 256 k-points) on 16 vCPUs (AMD EPYC), summing to 71 min.", "phonopy, phonon spectrum and thermal properties from given force constants (10 atoms): 3 s on 4 vCPUs (AMD EPYC).", "phonopy, phonon density of states from given force constants (10 atoms): 3 s on 4 vCPUs (AMD EPYC).", "Together these used 19 vCPU-hours."]}}